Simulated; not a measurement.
{"series": "Wet etching by H₂PO₄⁻, with 3 further water molecules: Si–NH₂, with NH₂ or NHSiH₃ on the centre", "what_changes": "the number of NHSiH₃ groups on the centre", "about": "These values are gathered from the members' own records, and the series may have further members that aren't given here. A pair of members is compared in the methods that have both. The methods disagree on it if two put it in opposite orders, each by more than any stated margin, and it's otherwise too close to tell if one is within that margin. Signs are counted likewise. A percentage is null where the mean size is within the margin. Agreement between methods doesn't show that they're right.", "quantities": [{"quantity": "the free-energy barrier at 25 °C, in kJ/mol, as the largest rise from the separate reactants, their complex or an intermediate", "methods_and_checks": ["Each cluster is a free molecule, whose name gives the bond that breaks after a dash, or as atoms 1 and 2 of its SMILES, and one step's rate isn't a film's etch rate. The functionals' values are def2-TZVPD single points by PySCF 2.15.1, in SMD water unless another continuum is named, on B3LYP-D4's structures, which a learned potential proposed, and with B3LYP-D4's vibrations. Any CCSD(T) is Psi4 1.11's DLPNO, with MP2's correction to the basis limit and ωB97M-V's solvation. The separate reactants are the cluster alone, and the etchant with its waters, each at 1 mol/L but for water, which is pure. Every method's barrier is along the path whose top is the lowest found by ωB97M-V, though it may start from a minimum beside that path, and every method's highest free energy is on that same path, which needn't be the lowest by the other methods. These calculations missed their check against measurements. ωB97M-V's barriers are 13 kJ/mol (17%) off on average for molecules in water, and order 49 of 53 clearly different pairs rightly, but its differences are about as far off as the measured ones are large. Against films' etch rates it's 27 kJ/mol (30%) off for Si, Ge and their compounds, and 44 (54%) too low for metals' oxides. It orders only 24 of 35 clear pairs of films rightly, and wrongly makes nitride faster than silica in dilute HF, and Ge slower than Si in H₂O₂."], "members": [{"member": "Si(NH₂)₃–NH₂", "note": "Associative.", "ωB97M-V": 31.1, "ωB97M-V in C-PCM": 47.0}, {"member": "Si(NHSiH₃)(NH₂)₂–NH₂", "note": "Associative.", "ωB97M-V": 29.0, "PBE0-D3(BJ)": 25.6, "r²SCAN-D4": 25.1, "LC-ωPBE-D3(BJ)": 23.1, "ωB97M-V in C-PCM": 40.4}, {"member": "Si(NHSiH₃)₂(NH₂)–NH₂", "note": "Associative.", "ωB97M-V": 33.3, "PBE0-D3(BJ)": 31.2, "r²SCAN-D4": 31.0, "LC-ωPBE-D3(BJ)": 25.5}, {"member": "Si(NHSiH₃)₃–NH₂", "note": "Associative.", "ωB97M-V": 36.9, "PBE0-D3(BJ)": 37.8, "r²SCAN-D4": 33.7, "LC-ωPBE-D3(BJ)": 34.7, "ωB97M-V in C-PCM": 43.6}]}, {"quantity": "the path's highest free energy above the separate reactants at 25 °C, in kJ/mol", "methods_and_checks": ["Each cluster is a free molecule, whose name gives the bond that breaks after a dash, or as atoms 1 and 2 of its SMILES, and one step's rate isn't a film's etch rate. The functionals' values are def2-TZVPD single points by PySCF 2.15.1, in SMD water unless another continuum is named, on B3LYP-D4's structures, which a learned potential proposed, and with B3LYP-D4's vibrations. Any CCSD(T) is Psi4 1.11's DLPNO, with MP2's correction to the basis limit and ωB97M-V's solvation. The separate reactants are the cluster alone, and the etchant with its waters, each at 1 mol/L but for water, which is pure. Every method's barrier is along the path whose top is the lowest found by ωB97M-V, though it may start from a minimum beside that path, and every method's highest free energy is on that same path, which needn't be the lowest by the other methods. These calculations missed their check against measurements. ωB97M-V's barriers are 13 kJ/mol (17%) off on average for molecules in water, and order 49 of 53 clearly different pairs rightly, but its differences are about as far off as the measured ones are large. Against films' etch rates it's 27 kJ/mol (30%) off for Si, Ge and their compounds, and 44 (54%) too low for metals' oxides. It orders only 24 of 35 clear pairs of films rightly, and wrongly makes nitride faster than silica in dilute HF, and Ge slower than Si in H₂O₂."], "members": [{"member": "Si(NH₂)₃–NH₂", "ωB97M-V": 31.1, "PBE0-D3(BJ)": 28.1, "r²SCAN-D4": 25.1, "ωB97M-V in C-PCM": 47.0}, {"member": "Si(NHSiH₃)(NH₂)₂–NH₂", "ωB97M-V": 29.0, "PBE0-D3(BJ)": 25.6, "r²SCAN-D4": 25.1, "LC-ωPBE-D3(BJ)": 23.1, "ωB97M-V in C-PCM": 40.4}, {"member": "Si(NHSiH₃)₂(NH₂)–NH₂", "ωB97M-V": 33.3, "PBE0-D3(BJ)": 31.2, "r²SCAN-D4": 31.0, "LC-ωPBE-D3(BJ)": 25.5}, {"member": "Si(NHSiH₃)₃–NH₂", "ωB97M-V": 36.9, "PBE0-D3(BJ)": 37.8, "r²SCAN-D4": 33.7, "LC-ωPBE-D3(BJ)": 34.7, "ωB97M-V in C-PCM": 43.6}]}]}